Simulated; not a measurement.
{"reaction": "TiI4 + Al(CH3)3 → Ti(CH3)I3 + Al(CH3)2I", "what": "Exchange of ligands in the gas: I on Ti changes places with CH3 on the Al of Al(CH3)3.", "about": "One reaction of two uncharged molecules in the gas. The first is a precursor for atomic layer or chemical vapour deposition, a fragment of one or the product of its earlier exchanges, and the other a co-reactant, etchant, by-product or radical that it may meet. Such reactions run where doses overlap, and are only analogues of those on a surface. The reaction was listed by rule, so the same pair may react faster in another way, and its molecules may never have been made. Each is taken as a monomer, though some, such as BH3 and many of Al's, dimerise. Formulas show which atoms are joined, and no multiple bonds.", "method": {"program": "PySCF 2.15.1, in Gaussian basis sets with density fitting. Elements beyond Kr have scalar-relativistic core potentials, and lighter ones no relativity.", "search": "The learned potential OrbMol-v2 searched each molecule's shapes, conformers and spins. It sought the path from random guesses with the bonds half made, and by drawing the free molecules together, and followed each saddle down on both sides. Isomers of one complex are taken to interconvert freely.", "structures": "The lowest few forms of each molecule and the lowest path's saddles were relaxed in ωB97X-D3(BJ), in def2-TZVP with def2-SVP on C and H. So were that path's intermediates, and the reactants' complex and the deepest one where the potential binds them by over 34 kJ/mol, in one whole spin. That functional also gave the harmonic vibrations (by finite differences), the dipoles, the Mayer bond orders and the Hirshfeld charges, whose free atoms are spherical, spin-restricted Hartree–Fock ones.", "energies": "Single points on those structures in def2-TZVPD, with no counterpoise correction. ωB97M-V is the main method, and each molecule has the spin that is lowest in it. Open shells are unrestricted, and so is a singlet saddle, pair's complex or molecule with a partly filled d shell, where ωB97X-D3(BJ) finds that lower. Those states were tested for stability only in that functional, from which the others start. The d⁰ molecules of Cr, Ru and Os were tested too, unless a doubt says otherwise, but are taken as open shells only where all four functionals prefer that by 8 kJ/mol or more, since exact exchange favours it. Other singlet molecules are restricted and untested. r²SCAN has no exact exchange, and usually puts barriers too low. Spin–orbit coupling is left out, but for the levels of free O, OH and halogen atoms, which are from separate first-order PBE0 runs in our DFT code.", "CCSD(T)": "On restricted Hartree–Fock orbitals with a frozen core, in def2-TZVPP, plus MP2's change on going to def2-QZVPP. It isn't extrapolated to a complete basis. Transition metals' outer s and p shells, and the d shells of Ga to Br and In to I, are correlated in these valence bases with no counterpoise correction, which overbinds their saddles and complexes (by up to 26 kJ/mol, or 39%, in a few tests in MP2).", "thermal_terms": "Ideal gases at 1 bar, of rigid rotors with unscaled harmonic vibrations, each in one conformer. The entropy of modes under about 100 cm⁻¹ is damped by Grimme's formula. All the methods share these terms.", "rates": "Transition-state theory from the free reactants over each saddle, with Eckart's tunnelling. That is in series with their meeting, as hard spheres 5 Å across, and with the products' parting, by detailed balance with such a meeting (or for a single product, with its falling apart at kT/h). They're forward rates, in the limit of high pressure, with any complex in a steady state. An error of 10 kJ/mol changes one eightfold at 300 °C. The shared entropies' error can be tenfold too, and isn't in the spread."}, "known_errors": ["Against measurements on small molecules, ωB97M-V missed three of our five marks. Its reaction enthalpies are off by 7 kJ/mol on average (8%) in 27 cases with no transition metal, which passed, and by 20 (24%) in 14 with one, which missed. Its 16 rates of abstraction are off threefold on average, which passed. Its 12 other rates are off twentyfold, and their changes between like cases by 106%, which missed. The worst are its only two of transition metals: Ti(NMe2)4 with NH3 is ten million times too slow, for no known reason, and Fe(CO)4 with H2, which changes spin, 20,000 times too fast. Its 20 activation energies are off by 7 kJ/mol (42%), which missed. In that order CCSD(T), which lacks that Ti case, is off by 6%, 16%, elevenfold, eightfold and 21%. Four more cases have no calculated rate. Nearly all the rates are of silanes and germanes, and none is of Mo, W, Ru, Rh or Ir, nor of an exchange between centres, a silylation, an addition to an oxo or a transfer of O.", "In 47 random cases with a rate, most of them small, a separate search from other random starts gave one over ten times higher in 1 (2%), by 300,000 times, and over ten times lower in 2.", "DFT refines only the potential's lowest saddle for a stage, unless that fails. "], "molecules": {"TiI4": {"spin": "singlet", "reacting_bonds": ["Ti–I 2.49 Å, order 1.33"], "dipole_D": 0.0, "symmetry_number": 12}, "Al(CH3)3": {"spin": "singlet", "reacting_bonds": ["Al–C 1.96 Å, order 1.05"], "dipole_D": 0.01, "symmetry_number": 6}, "Ti(CH3)I3": {"spin": "singlet", "reacting_bonds": ["Ti–C 2.01 Å, order 1.23"], "dipole_D": 1.44, "symmetry_number": 3}, "Al(CH3)2I": {"spin": "singlet", "reacting_bonds": ["Al–I 2.47 Å, order 1.13"], "charges_e": ["Al +0.53"], "dipole_D": 2.25, "symmetry_number": 2}}, "reaction_enthalpy_at_298_K_kJ_mol": {"ωB97M-V": -17.4, "PBE0-D3(BJ)": -4.5, "r²SCAN-D4": 0.7, "CCSD(T)": 2.1, "range": "19.5 kJ/mol, of values near zero", "signs": "differ"}, "of_which_zero_point_kJ_mol": 0.1, "reaction_entropy_at_298_K_J_mol_K": 25.3, "ωB97M-V_reaction_free_energy_at_1_bar_kJ_mol": {"100 °C": -27.6, "200 °C": -31.4, "300 °C": -35.3, "400 °C": -39.4}, "paths": [{"whole_spin": "singlet", "tries": 128, "path": "The lowest found. A lower one may exist.", "stages": [{"saddle_between": "the reactants' complex and an intermediate with both the old and the new bonds, by descents in DFT", "imaginary_mode_cm-1": "78i", "enthalpy_over_the_free_reactants_at_298_K_kJ_mol": {"ωB97M-V": -1.5, "PBE0-D3(BJ)": -9.3, "r²SCAN-D4": 1.1, "range": "10.4 kJ/mol, of values near zero", "signs": "too near zero to tell"}, "of_which_zero_point_kJ_mol": 4.8, "entropy_at_298_K_J_mol_K": -172.7, "parting": ["Ti–I 2.57 Å, order 1.08", "Al–C 1.98 Å, order 0.95"], "forming": ["Ti–C 3.09 Å, order 0.12", "Al–I 2.80 Å, order 0.29"], "charge_on_the_first_reactants_atoms_e": 0.22, "structure_Å": "Ti 0.00 0.00 0.00; I -0.44 -0.28 2.51; I -0.78 -2.26 -0.68; I -1.62 1.41 -1.27; I 2.37 -0.09 -0.80; Al 1.18 2.00 2.69; C 0.22 2.89 4.15; H -0.84 3.08 3.91; H 0.68 3.87 4.37; H 0.25 2.31 5.09; C 0.82 2.84 0.93; H 1.58 3.64 0.98; H -0.16 3.33 0.90; H 1.00 2.40 -0.06; C 2.92 1.17 3.02; H 3.20 0.42 2.27; H 3.72 1.93 3.04; H 2.94 0.67 4.01"}, {"no_saddle_in_DFT": "The potential has one between an intermediate with both the old and the new bonds and the products' complex. DFT converged no saddle from it.", "electronic_energy_of_the_potentials_saddle_over_the_free_reactants_kJ_mol": {"ωB97M-V": -30.1, "PBE0-D3(BJ)": -41.1, "r²SCAN-D4": -25.3, "range": "15.8 kJ/mol, 49% of their mean size", "signs": "agree"}}], "lowest_complexes_found": [{"what": "the products' complex", "enthalpy_over_the_free_reactants_at_298_K_kJ_mol": {"ωB97M-V": -63.2, "PBE0-D3(BJ)": -59.4, "r²SCAN-D4": -33.5, "range": "29.7 kJ/mol, 57% of their mean size", "signs": "agree"}, "entropy_at_298_K_J_mol_K": -157.8, "parting": ["Ti–I 2.78 Å, order 0.71", "Al–C 5.23 Å, order 0.00"], "forming": ["Ti–C 2.05 Å, order 1.22", "Al–I 2.63 Å, order 0.60"], "other_bonds_between_the_two": ["I–Al 2.63 Å, order 0.61"], "charge_on_the_first_reactants_atoms_e": 0.07}, {"what": "an intermediate with both the old and the new bonds", "enthalpy_over_the_free_reactants_at_298_K_kJ_mol": {"ωB97M-V": -19.1, "PBE0-D3(BJ)": -31.2, "r²SCAN-D4": -10.3, "range": "20.9 kJ/mol, 103% of their mean size", "signs": "agree"}, "entropy_at_298_K_J_mol_K": -186.6, "parting": ["Ti–I 2.84 Å, order 0.66", "Al–C 2.00 Å, order 0.76"], "forming": ["Ti–C 2.49 Å, order 0.46", "Al–I 2.57 Å, order 0.64"], "other_bonds_between_the_two": ["Ti–Al 2.67 Å, order 0.25", "Ti–C 2.49 Å, order 0.45"], "charge_on_the_first_reactants_atoms_e": -0.07}]}], "rates": {"°C": [100, 200, 300, 400], "log10_rate_constant_cm3_per_molecule_and_s": {"ωB97M-V": [-15.2, -15.0, -14.9, -14.7], "PBE0-D3(BJ)": [-14.1, -14.2, -14.2, -14.1], "r²SCAN-D4": [-15.6, -15.3, -15.1, -14.9], "range": [1.5, 1.1, 0.9, 0.8]}, "ωB97M-V_log10_chance_per_collision": [-5.7, -5.5, -5.4, -5.3], "ωB97M-V_limited_at_300_°C_by": "a saddle", "ωB97M-V_tunnelling_factor_at_the_highest_saddle": [1.0, 1.0, 1.0, 1.0]}, "doubts": ["Some of these results are doubtful; see the notes after them."], "notes_on_the_results": {"doubts": ["TiI4 didn't converge in PW6B95-D3(BJ).", "A stage of the singlet path has no saddle in DFT, and its rate takes that stage to be no bottleneck.", "Its highest saddle lies below the free reactants in electronic energy, where transition-state theory overstates the rate. No barrier was sought on the way into the complex before it."]}, "run_times": ["search over shapes, conformers and spins, with the learned potential OrbMol-v2, 4 runs (5 to 13 atoms): 17 to 26 s each on 4 vCPUs (AMD EPYC).", "ωB97X-D3(BJ) relaxations and vibrations, and single points in four functionals, in PySCF, 2 runs (5 to 8 atoms): 481 to 1,523 s each on 8 vCPUs (Intel Xeon).", "ωB97X-D3(BJ) relaxations and vibrations, and single points in four functionals, in PySCF, 2 runs (10 to 13 atoms): 277 to 320 s each on 4 vCPUs (AMD EPYC).", "search for a reaction's path, with the learned potential OrbMol-v2, 2 runs (18 atoms): 422 to 434 s each on 16 vCPUs (AMD EPYC).", "ωB97X-D3(BJ) saddle search and vibrations, and single points in four functionals, in PySCF, 2 runs (18 atoms): 6,305 to 12,926 s each on 16 vCPUs (AMD EPYC).", "ωB97X-D3(BJ) relaxation of a complex, its vibrations, and single points in four functionals, in PySCF, 2 runs (18 atoms): 3,195 to 3,201 s each on 16 vCPUs (AMD EPYC).", "CCSD(T) in a triple-zeta basis, and MP2 in that and a quadruple-zeta one, in PySCF, 2 runs (5 to 8 atoms): 1,747 to 2,501 s each on 16 vCPUs (AMD EPYC).", "CCSD(T) in a triple-zeta basis, and MP2 in that and a quadruple-zeta one, in PySCF, 2 runs (10 to 13 atoms): 258 to 398 s each on 8 vCPUs (AMD EPYC)."]}